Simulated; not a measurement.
{"material": "I4/m Nb₄N₅(100) on Cmm2 V₂MoO₈(010)", "family": "metals on semiconductors and insulators", "design": {"substrate": "V2MoO8", "film": "Nb4N5", "fit": 1}, "method": "One abrupt interface between two stoichiometric slabs in vacuum, at 0 K, with the film strained to the substrate. Indices are on the axes of each space group's standard setting. Each crystal was relaxed beforehand in r²SCAN+rVV10 in VASP. The learned potential PET-MAD ranked its faces and endings, and with D3 chose the arrangement, and but for magnetic metals and some other magnets set the film's thinning and inner displacements and each slab's far face, which DFT holds as they are. r²SCAN+rVV10 in our DFT code (PAW, 480 eV, dipole correction) relaxed up to 6 Å on each side of the interface, and the same atoms of each slab alone, for up to three pairs of endings. The values are those of the pair with the highest work of separation less the cost of its two cuts, which is the potential's less what the bare slabs gain in DFT. Band edges are those of the unstrained bulk crystals in HSE06, plus any spin–orbit shift from r²SCAN in VASP, lined up by the atoms' potentials in each slab's middle, and followed to the interface along any field there.", "check_against_measurements": {"summary": "The barriers were compared with published measurements on 249 pairs, whatever face was measured and with a pair's two barriers related by its measured gap, and were 0.45 eV off for electrons and 0.53 for holes (root mean square), with the largest misses on wide gaps. Their differences between two substrates under one metal beat predicting none, though for electrons only narrowly without the gaps of over 5 eV, but those between two metals on one substrate didn't: they were 0.44 eV off against 0.38, though 70% of those measured at 0.2 eV or more had the right sign. The works were compared with those of 62 pairs, mostly from liquid drops on ceramics or glass and then raised by 28% (the median by which the solid metals' calculated surface energies exceed their liquids' measured surface tensions), and were 0.76 J/m² too high on average, most of all on nitrides, SiC and diamond, and their differences were worse than predicting none (1.04 against 0.54 J/m²). The dipole is unchecked. Where two metals' barriers were calculated to differ by 0.65 eV or more, the measured difference was typically a third of that, so a ranking of metals is the calculation's, and may not hold in real contacts. The 25 electron barriers that were calculated at 0.6 eV or less, with 1.5 eV or more for holes, were 0.5 eV too low on average. About a fifth of the library was added after this comparison: most of its magnets, ordered alloys and semimetals, every crystal of over 24 atoms, and those with Pr, Nd or a noble gas. Eleven electron barriers with those metals, seven of them Cr's, were then 0.77 eV off, or 0.43 without Cr on BN, which was 2.2 eV too low. Three more were stopped unfinished.", "properties": {"electron barrier": {"bar": "missed, with an error in a change of substrate of 0.63 eV, against a bar of 0.40 and 1.31 for predicting no change", "least_change_taken_as_resolved": "0.65 eV"}, "hole barrier": {"bar": "missed, with an error in a change of substrate of 0.80 eV, against a bar of 0.40 and 1.71 for predicting no change", "least_change_taken_as_resolved": "0.8 eV"}}, "failed": {"a barrier's change between two metals on one substrate": "an error of 0.44 eV, against a bar of 0.40 and 0.38 for predicting no change", "work of separation": "an error in a change of 1.04 J/m², against a bar of 0.45 and 0.54 for predicting no change"}}, "known_limit": "Against measurements of liquid metals on crystals with a gap, this method's works of separation did worse than predicting no change. They are those of ideal, clean faces, and can be many times the measured ones, above all on diamond, SiC and nitrides. Our DFT code often warns that a k-mesh, which is shifted off Γ, lacks the crystal's symmetry. For 107 bulk crystals with that warning, the HSE06 gaps were within 0.1 eV of VASP's. Its effect on the slabs is untested.", "warnings": ["Nothing tests how far the two crystals would react in time, or whether this interface could be grown. Other faces, endings or oxygen contents can give very different values."], "caution": "Some of these results are doubtful; see the notes after them.", "substrate": {"formula": "V2MoO8", "space_group": "Cmm2", "lattice_lengths_A": [3.654, 19.198, 3.999], "face": "(010)", "cells_in_the_ending": 1, "outer_planes_before_relaxing": "O, VO at 0.4 Å, O at 2.1 Å", "on_the_relaxed_bare_face": "each element's outermost atom lies at a depth of 0.0 Å for O, 1.1 Å for V and 4.6 Å for Mo", "hse06_gap_eV": 1.95, "r2scan_rvv10_gap_without_spin_orbit_coupling_eV": 1.01, "spin_orbit_coupling_included": true, "bare_ionisation_energy_eV": 8.85, "bare_electron_affinity_eV": 6.91}, "film": {"formula": "Nb4N5", "space_group": "I4/m", "lattice_lengths_A": [6.866, 6.866, 4.275], "face": "(100)", "cells_in_the_ending": 1, "outer_planes_before_relaxing": "NbN, NbN at 0.8 Å, NbN at 1.4 Å, NbN at 2.1 Å", "on_the_relaxed_bare_face": "each element's outermost atom lies at a depth of 0.0 Å for N and 0.3 Å for Nb", "note": "The lattice lengths are the unstrained crystal's, and the bare levels the strained film's.", "bare_work_function_eV": 3.27}, "fit": "2 cells of Nb₄N₅(100) on 4 of V₂MoO₈(010), with [011] along [001], in 58.5 Å² and 204 atoms; the film is strained by +3.2% and −3.5% in the plane and +0.4% along its normal", "values": {"electron_barrier_eV": -0.14, "hole_barrier_eV": 2.09, "work_of_separation_J_per_m2": 2.67, "shortest_distance_across_A": 2.02, "interface_dipole_eV": -3.5}, "standard_errors": {"electron_barrier_eV": 0.2, "hole_barrier_eV": 0.2, "interface_dipole_eV": 0.2}, "definitions": {"electron_barrier_eV": "The substrate's conduction edge less the Fermi level.", "hole_barrier_eV": "The Fermi level less the substrate's valence edge.", "work_of_separation_J_per_m2": "The energy to part the interface into two relaxed slabs, with the film still strained.", "shortest_distance_across_A": "The shortest distance between an atom of the substrate and one of the film.", "interface_dipole_eV": "How far joining raises the film's levels against the substrate's, from where a common vacuum level puts them.", "standard_errors": "Rough allowances for tied endings, a field in a slab, charge in r²SCAN's bands or a semimetal's gap on the k-mesh. They aren't statistical, and leave out the method's own error."}, "search": ["the learned potential PET-MAD, with D3's dispersion, relaxed 48 placings of 3 pairs of endings, and has a work of separation of 2.49 J/m² for this one", "V₂MoO₈ ends, before relaxing and in one cell of its face, in O, VO at 0.4 Å, O at 2.1 Å", "Nb₄N₅ ends, before relaxing and in one cell of its face, in NbN, NbN at 0.8 Å, NbN at 1.4 Å, NbN at 2.1 Å"], "other_endings": ["in the same DFT with Nb₄N₅ ending in NbN, NbN at 0.8 Å, N at 1.5 Å, NbN at 2.2 Å, which ranks 0.62 J/m² behind: electron barrier −0.14 eV, hole barrier 2.08 eV, dipole −3.74 eV and work of separation 2.15 J/m², with a bare work function of 3.03 eV for Nb₄N₅ and Nb–O nearest across (its joined cell's furthest atom, of O, moved 1.75 Å; less sure, for charge in r²SCAN's own bands, a negative barrier, states deep in a bare slab's gap, a rearranged joined cell, a rearranged bare slab and the start of a reaction or of mixing)", "in the same DFT with Nb₄N₅ ending in N, NbN at 0.7 Å, NbN at 1.4 Å, NbN at 2.0 Å, which ranks 1.28 J/m² behind: electron barrier −0.07 eV, hole barrier 2.01 eV, dipole −2.37 eV and work of separation 1.37 J/m², with a bare work function of 4.47 eV for Nb₄N₅ and Nb–O nearest across (its joined cell's furthest atom, of O, moved 1.65 Å; less sure, for charge in r²SCAN's own bands, a negative barrier, states deep in a bare slab's gap, a rearranged joined cell, a rearranged bare slab and the start of a reaction or of mixing)"], "bonding": "shortest distance across 2.02 Å (Nb–O, the film's atom first); contacts within 1.17 times their covalent radii and 0.7 Å of both atoms' shortest: Nb–O 13.7 per nm² at 2.02–2.33 Å, N–V 3.4 per nm² at 2.11–2.41 Å", "structure": {"cell_A": [[0.0, 7.998, 0.0], [-7.308, -3.999, 0.0], [0.0, 0.0, 56.0]], "symbols": "O V O O Mo O O O O V O O V O O Mo O O O O V O O V O O Mo O O O O V O O V O O Mo O O O O V O O V O O Mo O O O O V O O V O O Mo O O O O V O O V O O Mo O O O O V O O V O O Mo O O O O V O O V O O Mo O O O O V O O V O O Mo O O O O V O O V O O Mo O O O O V O O V O O Mo O O O O V O N N Nb N Nb Nb N Nb N N N Nb N Nb Nb N Nb N N N Nb N Nb Nb N Nb N N N Nb N Nb Nb N Nb N N N Nb N Nb Nb N Nb N N N Nb N Nb Nb N Nb N N N Nb N Nb Nb N Nb N N N Nb N Nb Nb N Nb N", "substrate_atoms": 132, "positions_from_the_learned_potential_A": [[-1.95, 3.45, 7.12], [-7.24, -0.22, 7.53], [-3.72, 1.37, 7.29], [-3.66, 3.6, 9.26], [-3.78, 3.91, 11.13], [-3.74, 1.61, 11.13], [-1.88, 3.53, 11.14], [-0.0, 3.6, 13.0], [-3.65, 1.58, 14.72], [-3.65, 3.97, 14.73], [-1.83, 3.65, 15.13], [-3.65, 3.65, 16.71], [-1.83, 3.97, 17.11], [-1.83, 1.58, 17.12], [-1.83, 3.6, 18.85], [-1.83, 3.9, 20.72], [-1.83, 1.6, 20.72], [-3.65, 3.53, 20.72], [-1.83, 3.6, 22.6], [-1.83, 1.58, 24.32], [-1.83, 3.97, 24.33], [-3.65, 3.65, 24.73], [-1.83, 3.65, 26.31], [-0.0, 3.97, 26.71], [-3.65, 1.58, 26.72], [-3.65, 3.6, 28.44], [-3.67, 3.82, 30.27], [-3.64, 1.52, 30.45], [-1.87, 3.45, 30.45], [-7.24, -0.56, 32.28], [-2.86, 1.36, 33.63], [-3.24, 3.52, 34.14], [-1.38, 3.77, 34.54], [-1.95, -0.55, 7.12], [-7.24, 3.78, 7.53], [-3.72, 5.37, 7.29], [-3.66, -0.4, 9.26], [-3.78, -0.09, 11.13], [-3.74, 5.61, 11.13], [-1.88, -0.47, 11.14], [-0.0, 7.6, 13.0], [-3.65, 5.58, 14.72], [-3.65, -0.03, 14.73], [-1.83, -0.35, 15.13], [-3.65, -0.35, 16.71], [-1.83, -0.03, 17.11], [-1.83, 5.58, 17.12], [-1.83, -0.39, 18.85], [-1.83, -0.1, 20.72], [-1.83, 5.6, 20.72], [-3.65, -0.46, 20.72], [-1.83, -0.39, 22.6], [-1.83, 5.58, 24.32], [-1.83, -0.03, 24.33], [-3.65, -0.35, 24.73], [-1.83, -0.35, 26.31], [-0.0, 7.97, 26.71], [-3.65, 5.58, 26.72], [-3.65, -0.39, 28.44], [-3.66, -0.19, 30.3], [-3.67, 5.53, 30.3], [-1.75, -0.47, 30.49], [-0.09, 0.4, 32.47], [-4.04, 4.96, 34.77], [-3.43, -0.14, 33.8], [-1.83, 6.8, 34.06], [-5.6, -0.55, 7.12], [-3.59, -0.22, 7.53], [-0.07, 1.37, 7.29], [-0.0, 3.6, 9.26], [-0.13, 3.91, 11.13], [-0.09, 1.61, 11.13], [-5.54, -0.47, 11.14], [-3.65, -0.39, 13.0], [-7.31, -2.42, 14.72], [-7.31, -0.03, 14.73], [-5.48, -0.35, 15.13], [-7.31, -0.35, 16.71], [-5.48, -0.03, 17.11], [-5.48, -2.42, 17.12], [-5.48, -0.39, 18.85], [-5.48, -0.1, 20.72], [-5.48, -2.4, 20.72], [-7.31, -0.46, 20.72], [-5.48, -0.39, 22.6], [-5.48, -2.42, 24.32], [-5.48, -0.03, 24.33], [-7.31, -0.35, 24.73], [-5.48, -0.35, 26.31], [-3.65, -0.03, 26.71], [-7.31, -2.42, 26.72], [-7.31, -0.39, 28.44], [-0.02, 3.85, 30.25], [-7.25, -2.36, 30.16], [-5.49, -0.43, 30.33], [-3.71, -0.72, 32.22], [-0.16, 0.31, 35.38], [-7.07, 0.26, 33.68], [-5.34, -0.05, 34.17], [-5.6, 3.45, 7.12], [-3.59, 3.78, 7.53], [-0.07, 5.37, 7.29], [-0.0, 7.6, 9.26], [-0.13, 7.91, 11.13], [-0.09, 5.61, 11.13], [-5.54, 3.53, 11.14], [-3.65, 3.6, 13.0], [-7.31, 1.58, 14.72], [-7.31, 3.97, 14.73], [-5.48, 3.65, 15.13], [-7.31, 3.65, 16.71], [-5.48, 3.97, 17.11], [-5.48, 1.58, 17.12], [-5.48, 3.6, 18.85], [-5.48, 3.9, 20.72], [-5.48, 1.6, 20.72], [-7.31, 3.53, 20.72], [-5.48, 3.6, 22.6], [-5.48, 1.58, 24.32], [-5.48, 3.97, 24.33], [-7.31, 3.65, 24.73], [-5.48, 3.65, 26.31], [-3.65, 3.97, 26.71], [-7.31, 1.58, 26.72], [-7.31, 3.6, 28.44], [-7.3, 3.94, 30.22], [-0.06, 5.55, 30.4], [-5.51, 3.45, 30.58], [-3.57, 3.65, 32.54], [-6.81, 1.92, 33.2], [-0.17, 7.45, 33.78], [-4.08, 2.47, 35.49], [-0.1, 0.75, 48.88], [-0.91, 3.48, 48.24], [-2.83, 4.32, 48.13], [-1.74, 6.19, 47.86], [-7.25, 1.12, 47.36], [-0.67, -0.07, 47.35], [-6.15, 2.92, 46.87], [-1.35, 2.77, 46.21], [-3.24, 3.66, 46.29], [-0.29, 4.53, 45.57], [-0.99, 7.36, 44.91], [-6.52, 2.29, 44.79], [-1.8, 2.06, 44.14], [-7.25, -2.89, 44.1], [-0.7, 3.85, 43.63], [-2.49, 4.92, 43.44], [-5.0, 0.81, 42.83], [-6.94, 1.62, 42.78], [-0.32, 0.48, 42.13], [-1.0, 3.35, 41.47], [-2.95, 4.15, 41.42], [-1.81, 6.04, 40.8], [-7.24, 1.11, 40.66], [-0.7, -0.17, 40.17], [-6.14, 2.93, 40.05], [-1.34, 2.78, 39.39], [-3.3, 3.6, 39.4], [-0.3, 4.44, 38.72], [-1.01, 7.37, 38.0], [-6.63, 2.12, 38.07], [-1.78, 2.04, 37.33], [-7.18, -2.82, 37.2], [-0.71, 3.88, 36.78], [-2.48, 4.93, 36.86], [-5.18, 0.61, 36.12], [-7.01, 1.6, 35.98], [-3.76, 2.75, 48.88], [-4.57, 5.48, 48.24], [-6.48, -1.68, 48.13], [-5.39, 0.19, 47.86], [-3.59, -0.88, 47.36], [-4.33, 1.93, 47.35], [-2.49, 0.93, 46.87], [-5.01, 4.77, 46.21], [-6.9, -2.34, 46.29], [-3.94, -1.47, 45.57], [-4.65, 1.36, 44.91], [-2.86, 0.29, 44.79], [-5.45, 4.06, 44.14], [-3.59, 3.11, 44.1], [-4.35, -2.15, 43.63], [-6.14, -1.08, 43.44], [-1.35, 6.81, 42.83], [-3.29, -0.38, 42.78], [-3.97, 2.48, 42.13], [-4.65, 5.35, 41.47], [-6.6, -1.85, 41.42], [-5.46, 0.03, 40.81], [-3.59, -0.89, 40.66], [-4.38, 1.83, 40.17], [-2.49, 0.92, 40.03], [-4.99, 4.85, 39.39], [-6.95, -2.41, 39.33], [-4.02, -1.52, 38.68], [-4.67, 1.38, 38.04], [-3.0, 0.13, 38.07], [-5.44, 4.06, 37.4], [-3.53, 3.19, 37.34], [-4.35, -2.18, 36.63], [-6.18, -1.15, 36.56], [-1.56, 6.54, 36.18], [-3.34, -0.36, 35.95]], "relaxed_positions_A": [[-1.95, 3.45, 7.12], [-7.24, -0.22, 7.53], [-3.72, 1.37, 7.29], [-3.66, 3.6, 9.26], [-3.78, 3.91, 11.13], [-3.74, 1.61, 11.13], [-1.88, 3.53, 11.14], [0.0, 3.6, 13.0], [-3.65, 1.58, 14.72], [-3.65, 3.97, 14.73], [-1.83, 3.65, 15.13], [-3.65, 3.65, 16.71], [-1.83, 3.97, 17.11], [-1.83, 1.58, 17.12], [-1.83, 3.6, 18.85], [-1.83, 3.9, 20.72], [-1.83, 1.6, 20.72], [-3.65, 3.53, 20.72], [-1.83, 3.6, 22.6], [-1.83, 1.58, 24.32], [-1.83, 3.97, 24.33], [-3.65, 3.65, 24.73], [-1.83, 3.65, 26.31], [0.0, 3.97, 26.71], [-3.65, 1.58, 26.72], [-3.65, 3.6, 28.44], [-3.65, 3.79, 30.28], [-3.63, 1.52, 30.46], [-1.85, 3.46, 30.38], [-7.29, -0.53, 32.27], [-2.83, 1.24, 33.66], [-3.26, 3.37, 34.13], [-1.42, 3.59, 34.56], [-1.95, -0.55, 7.12], [-7.24, 3.78, 7.53], [-3.72, 5.37, 7.29], [-3.66, -0.4, 9.26], [-3.78, -0.09, 11.13], [-3.74, 5.61, 11.13], [-1.88, -0.47, 11.14], [0.0, 7.6, 13.0], [-3.65, 5.58, 14.72], [-3.65, -0.03, 14.73], [-1.83, -0.35, 15.13], [-3.65, -0.35, 16.71], [-1.83, -0.03, 17.11], [-1.83, 5.58, 17.12], [-1.83, -0.39, 18.85], [-1.83, -0.1, 20.72], [-1.83, 5.6, 20.72], [-3.65, -0.46, 20.72], [-1.83, -0.39, 22.6], [-1.83, 5.58, 24.32], [-1.83, -0.03, 24.33], [-3.65, -0.35, 24.73], [-1.83, -0.35, 26.31], [0.0, 7.97, 26.71], [-3.65, 5.58, 26.72], [-3.65, -0.39, 28.44], [-3.65, -0.18, 30.3], [-3.67, 5.49, 30.33], [-1.77, -0.49, 30.39], [-0.09, 0.3, 32.38], [-4.12, 4.76, 34.74], [-3.41, -0.27, 33.77], [-1.81, 6.62, 33.98], [-5.6, -0.55, 7.12], [-3.59, -0.22, 7.53], [-0.07, 1.37, 7.29], [-0.0, 3.6, 9.26], [-0.13, 3.91, 11.13], [-0.09, 1.61, 11.13], [-5.54, -0.47, 11.14], [-3.65, -0.39, 13.0], [-7.31, -2.42, 14.72], [-7.31, -0.03, 14.73], [-5.48, -0.35, 15.13], [-7.31, -0.35, 16.71], [-5.48, -0.03, 17.11], [-5.48, -2.42, 17.12], [-5.48, -0.39, 18.85], [-5.48, -0.1, 20.72], [-5.48, -2.4, 20.72], [-7.31, -0.46, 20.72], [-5.48, -0.39, 22.6], [-5.48, -2.42, 24.32], [-5.48, -0.03, 24.33], [-7.31, -0.35, 24.73], [-5.48, -0.35, 26.31], [-3.65, -0.03, 26.71], [-7.31, -2.42, 26.72], [-7.31, -0.39, 28.44], [-0.0, 3.87, 30.27], [-7.24, -2.37, 30.17], [-5.48, -0.44, 30.32], [-3.68, -0.78, 32.18], [-0.24, 0.12, 35.41], [-7.11, 0.27, 33.71], [-5.34, -0.17, 34.13], [-5.6, 3.45, 7.12], [-3.59, 3.78, 7.53], [-0.07, 5.37, 7.29], [-0.0, 7.6, 9.26], [-0.13, 7.91, 11.13], [-0.09, 5.61, 11.13], [-5.54, 3.53, 11.14], [-3.65, 3.6, 13.0], [-7.31, 1.58, 14.72], [-7.31, 3.97, 14.73], [-5.48, 3.65, 15.13], [-7.31, 3.65, 16.71], [-5.48, 3.97, 17.11], [-5.48, 1.58, 17.12], [-5.48, 3.6, 18.85], [-5.48, 3.9, 20.72], [-5.48, 1.6, 20.72], [-7.31, 3.53, 20.72], [-5.48, 3.6, 22.6], [-5.48, 1.58, 24.32], [-5.48, 3.97, 24.33], [-7.31, 3.65, 24.73], [-5.48, 3.65, 26.31], [-3.65, 3.97, 26.71], [-7.31, 1.58, 26.72], [-7.31, 3.6, 28.44], [-7.29, 3.93, 30.25], [-0.04, 5.57, 30.42], [-5.5, 3.43, 30.5], [-3.54, 3.51, 32.51], [-6.69, 1.92, 33.22], [-0.18, 7.39, 33.73], [-4.13, 2.27, 35.49], [-0.16, 0.55, 48.85], [-0.97, 3.27, 48.21], [-2.88, 4.11, 48.11], [-1.79, 5.98, 47.84], [-7.3, 0.91, 47.34], [-0.73, -0.28, 47.32], [-6.2, 2.72, 46.85], [-1.41, 2.57, 46.19], [-3.3, 3.46, 46.26], [-0.34, 4.32, 45.54], [-1.05, 7.16, 44.88], [-6.57, 2.09, 44.76], [-1.85, 1.85, 44.11], [-7.3, -3.09, 44.07], [-0.75, 3.65, 43.6], [-2.54, 4.72, 43.41], [-5.05, 0.61, 42.8], [-6.99, 1.41, 42.75], [-0.37, 0.28, 42.1], [-1.05, 3.15, 41.45], [-3.0, 3.95, 41.39], [-1.87, 5.8, 40.78], [-7.27, 0.94, 40.65], [-0.77, -0.37, 40.17], [-6.2, 2.73, 39.96], [-1.38, 2.59, 39.34], [-3.34, 3.41, 39.36], [-0.35, 4.26, 38.69], [-1.05, 7.16, 37.96], [-6.68, 1.91, 37.95], [-1.85, 1.81, 37.3], [-7.22, -2.99, 37.2], [-0.76, 3.67, 36.7], [-2.54, 4.71, 36.8], [-5.2, 0.43, 36.06], [-7.06, 1.37, 35.85], [-3.81, 2.55, 48.85], [-4.62, 5.27, 48.21], [-6.54, -1.88, 48.11], [-5.44, -0.02, 47.84], [-3.65, -1.09, 47.34], [-4.38, 1.72, 47.32], [-2.55, 0.72, 46.85], [-5.06, 4.57, 46.19], [-6.95, -2.54, 46.26], [-4.0, -1.67, 45.54], [-4.7, 1.16, 44.88], [-2.92, 0.09, 44.76], [-5.5, 3.85, 44.11], [-3.65, 2.9, 44.07], [-4.41, -2.35, 43.6], [-6.2, -1.28, 43.41], [-1.4, 6.61, 42.8], [-3.34, -0.59, 42.75], [-4.03, 2.28, 42.1], [-4.71, 5.15, 41.45], [-6.65, -2.05, 41.39], [-5.53, -0.2, 40.79], [-3.62, -1.05, 40.65], [-4.43, 1.63, 40.18], [-2.54, 0.73, 39.95], [-5.06, 4.64, 39.34], [-7.0, -2.6, 39.3], [-4.05, -1.71, 38.67], [-4.7, 1.17, 38.01], [-3.03, -0.09, 37.96], [-5.5, 3.83, 37.37], [-3.56, 3.0, 37.33], [-4.4, -2.34, 36.64], [-6.22, -1.33, 36.56], [-1.58, 6.35, 36.11], [-3.38, -0.58, 35.86]], "largest_force_eV_per_A": 0.071}, "notes_on_the_results": {"warnings": ["Alone, the slab of V₂MoO₈ has states deep in its gap, as a face that isn't fully reconstructed does. Its bare levels, the dipole and the work may therefore be far from a real surface's, and so may the line-up where the crystals hardly bond.", "The Fermi level has reached r²SCAN's own conduction band, whose carriers hold it back, so the barriers are less sure. The edges are read just behind the relaxed atoms.", "A negative barrier's size isn't reliable, since the edges were corrected after the charge had settled, and the k-mesh misses the band's extremum. It means that there is little or no barrier, and that the other is about the gap.", "The joined cell has rearranged, moving an atom of O in V₂MoO₈ by 2.3 Å, and another search could end elsewhere.", "The crystals have begun to react or mix, and the values include that. These atoms have lost at least half of their shortest bonds to their own crystal, and are bonded to the other: 1 O of V₂MoO₈ (from V to Nb).", "Alone, the slab of V₂MoO₈ has rearranged, moving an atom of O by 2.1 Å. Its bare levels are that slab's, and the work is measured against it."]}, "run_times": ["structure search with the learned potential PET-MAD and D3 (204 atoms): 608 s on 16 vCPUs (Intel Xeon).", "r²SCAN+rVV10 potentials and edges of a bulk crystal in our DFT code (11 atoms): 14 s on 16 vCPUs (Intel Xeon).", "HSE06 band edges of a bulk crystal in our DFT code (11 atoms): 19 s on 16 vCPUs (Intel Xeon).", "r²SCAN+rVV10 relaxation of a slab in our DFT code, 7 runs (72 to 204 atoms): 65 to 1,068 s each on 16 vCPUs (AMD EPYC, Intel Xeon).", "r²SCAN+rVV10 single point of a slab in our DFT code, 3 runs (204 atoms): 294 to 532 s each on 60 vCPUs (AMD EPYC, Intel Xeon).", "r²SCAN+rVV10 single point of a slab in our DFT code, 4 runs (72 to 132 atoms): 58 to 193 s each on 16 vCPUs (AMD EPYC, Intel Xeon)."]}